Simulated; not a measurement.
{"formula": "La3Bi5O12", "space_group": "I-43m", "property": "surface energy and band edges", "of": {"face": "(1 1 1)", "terminations": ["3 O, with 6 O at 0.11 Å beneath it as cut", "3 O, with 3 O at 0.29 Å and 6 O at 0.63 Å beneath it as cut"]}, "method": {"name": "r²SCAN on a slab", "program": "dft"}, "notes": ["The slab's two sides differ, so its energy and stress are their means, and any pair of numbers is in the order of the terminations.", "The slab is bare and stoichiometric. A learned potential (PET-OMat) chose its cut.", "The values leave out spin–orbit coupling.", "The remaining notes are on the crystal's structure and ground state.", "With spin–orbit coupling a gap in r²SCAN is usually too narrow, so it needn't be nearer the real one than the gap without."], "caution": "Some of these results are doubtful; see the notes after them.", "values": {"mean_surface_energy_J_per_m2": null, "ionisation_energy_eV": null, "electron_affinity_eV": null}, "structure": {"cell": {"a": 11.355}, "sites": [["La", "12d", 0.25, 0.5, 0], ["Bi", "8c", 0.2446, 0.2446, 0.2446], ["Bi", "12e", 0.2786, 0, 0], ["O", "24g", 0.1032, 0.1032, 0.3884], ["O", "24g", 0.1359, 0.1359, 0.6621]], "relaxed_in": "r²SCAN", "starting_structure": "a guess, made by putting other elements into another crystal's structure, and relaxing or resizing it with learned potentials", "slab": {"atoms": 240, "thickness_A": 19.7, "surface_cell": {"a": 16.06, "b": 16.06, "gamma": 60.0}}}, "ground_state": {"method": "r²SCAN", "program": "dft", "energy_above_hull_meV_per_atom": 0, "magnetic_order": "none"}, "notes_on_the_results": {"notes": ["As cut, the slab has an electric field inside, from a polar cut or from charge that passes between its sides, and it wasn't relaxed. Another termination of this face needn't have one. Such a field tilts a slab's levels, and makes its energy depend on its thickness. So its figures are unreliable, and none is given as a value.", "The cut breaks 5.4 La–O (2.40 to 2.73 Å) and 4.0 Bi–O (2.07 to 2.28 Å) bonds per nm², besides 1.3 Bi–O (2.80 Å) contacts, for the two new faces together.", "The remaining notes are on the crystal's structure and ground state.", "The ground state's band edges weren't searched for again with spin–orbit coupling, so its gap with that may be too wide.", "Without spin–orbit coupling, a wide gap in r²SCAN of an oxide of Bi is typically within about 10% of the measured edge of absorption."], "on_the_method": {"known_error": "None applies, since it gives no value."}}, "run_times": {"this_property": ["The learned potential PET-OMat, first guess at the structure, which DFT may not use (40 atoms): 7 s on 4 vCPUs (Intel Xeon).", "The learned potential PET-OMat, screening and relaxations of candidate slabs, 6 runs: from 10 s (at most 128 atoms) to 7.5 min (at most 200 atoms, 3 faces) on 16 vCPUs (AMD EPYC), summing to 23 min.", "r²SCAN relaxation in a fixed cell, 4 runs (cell with vacuum): from 66 s (80 atoms, 4 k-points, 9 steps) to 2.5 min (200 atoms, 2 k-points, 7 steps) on 16 vCPUs (AMD EPYC), summing to 7.7 min.", "r²SCAN single point, 15 runs: from 26 s (80 atoms, 4 k-points, cell with vacuum) to 7.2 min (240 atoms, 16 k-points, cell with vacuum) on 16 vCPUs (AMD EPYC), summing to 40 min.", "r²SCAN single point, 4 runs (40 atoms): from 20 s (3×3×3 k-mesh) to 61 s (36 k-points) on 4 vCPUs (AMD EPYC), summing to 2.3 min.", "r²SCAN single point, 2 runs (200 atoms, 24 k-points, cell with vacuum): 7.7 to 9.0 min each on 32 vCPUs (AMD EPYC).", "r²SCAN single point with band energies, 2 runs (bands at 12 k-points, cell with vacuum): 3.4 min (120 atoms, 4 k-points) and 11 min (200 atoms, 6 k-points) on 16 vCPUs (AMD EPYC).", "r²SCAN single point with band energies, 2 runs (40 atoms, bands at 1 k-point): 17 s (2×2×2 k-mesh) and 25 s (3×3×3 k-mesh) on 4 vCPUs (AMD EPYC).", "HSE06 single point with band energies (40 atoms, 2×2×2 k-mesh, bands at 2 k-points): 64 s on 16 vCPUs (AMD EPYC).", "HSE06 single point, 2 runs (cell with vacuum): 4.6 min (120 atoms, 2 k-points) and 4.7 min (80 atoms, 4 k-points) on 16 vCPUs (AMD EPYC).", "Together these used 35 vCPU-hours.", "These runs were for 5 cuts of its faces together."]}}